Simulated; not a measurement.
{"formula": "Bi(SO4)F", "space_group": "Pnma", "property": "orbital make-up of the electronic states", "method": {"name": "r²SCAN, with Löwdin's projections of the states", "program": "our DFT code", "known_error": "In our tests on 61 crystals, our DFT code and VASP agreed within 0.05 eV on a centre and 1 point on a share nine times in ten, but another choice of orbitals often changes a share by 10 to 60% of itself, and typically moves a centre by 0.1 eV, or by 0.3 for an early metal's d and 0.7 for a metal's p."}, "notes": ["Our DFT code projects the states on free atoms' orbitals, made orthogonal by Löwdin's method, and our own script averages over energy, so counts and shares are approximate.", "A shell's centre is the mean energy of the middle 80% of its filled states, over all its element's atoms, and its marks are the means around their 10% and 90% points. Its count includes its share of the bonds, so a formally empty shell has one too.", "What a shell has below the lowest energy that is counted, as in the 2s bands of N, O and F, is left out, so its count can be short.", "Energies are from the valence-band top, and states are counted down to −12 eV, or −17 for Bi 6s. A shell may have gaps between its marks, so its centre is a mean and needn't be a level. Weight in a distant band can pull a mark far out, and the centre too.", "The shares of the highest filled and the lowest empty state are means over any states that are degenerate with them. Those within 0.3 eV can differ, since a flatter band nearby can outweigh that state.", "The rest of the states lies in shells that aren't named, such as most elements' outer s, or in no orbital, as between the atoms.", "These states are calculated without spin–orbit coupling, which would split Bi 6p.", "The remaining notes are on the crystal's structure and ground state.", "With spin–orbit coupling a gap in r²SCAN is usually too narrow, so it needn't be nearer the real one than the gap without."], "caution": "The crystal's structure or ground state is in some doubt; see the notes after the results.", "values": {"filled_shells": {"Bi 6s": {"electrons_per_atom": 1.9, "centre_eV": -7.65, "lower_mark_eV": -10.9, "upper_mark_eV": -1.2}, "Bi 6p": {"electrons_per_atom": 1.1, "centre_eV": -5.16, "lower_mark_eV": -8.6, "upper_mark_eV": -2.0}, "S 3p": {"electrons_per_atom": 1.2, "centre_eV": -6.23, "lower_mark_eV": -7.7, "upper_mark_eV": -3.6}, "O 2p": {"electrons_per_atom": 4.9, "centre_eV": -3.05, "lower_mark_eV": -7.5, "upper_mark_eV": -0.6}, "F 2p": {"electrons_per_atom": 5.6, "centre_eV": -2.8, "lower_mark_eV": -4.9, "upper_mark_eV": -1.8}}, "shares_within_0.3_eV_of_the_valence_band_top_percent": {"O 2p": 71, "Bi 6s": 13, "F 2p": 10, "Bi 6p": 3, "the rest": 2}, "shares_within_0.3_eV_of_the_conduction_band_bottom_percent": {"Bi 6p": 71, "O 2p": 4, "S 3p": 3, "F 2p": 2, "the rest": 20}, "shares_of_the_highest_filled_state_percent": {"O 2p": 63, "Bi 6s": 17, "F 2p": 15, "Bi 6p": 2, "the rest": 2}, "shares_of_the_lowest_empty_state_percent": {"Bi 6p": 65, "S 3p": 3, "F 2p": 3, "O 2p": 3, "the rest": 24}}, "structure": {"cell": {"a": 8.633, "b": 7.091, "c": 6.587}, "sites": [["Bi", "4c", 0.0591, 0.25, 0.1649], ["S", "4c", 0.4103, 0.25, 0.8173], ["O", "4c", 0.0216, 0.25, 0.5133], ["O", "4c", 0.25, 0.25, 0.8844], ["O", "8d", 0.058, 0.5841, 0.1832], ["F", "4c", 0.2913, 0.25, 0.3046]], "relaxed_in": "r²SCAN", "starting_structure": "a guess, made by putting other elements into another crystal's structure, and relaxing or resizing it with learned potentials"}, "ground_state": {"method": "r²SCAN", "program": "our DFT code", "energy_above_hull_meV_per_atom": 4, "magnetic_order": "none"}, "notes_on_the_results": {"notes": ["The remaining notes are on the crystal's structure and ground state.", "Learned potentials relaxed some other structures of this formula and put them higher, and DFT didn't calculate them, so one may still be lower.", "Without spin–orbit coupling, a wide gap in r²SCAN of an oxide of Bi is typically within about 10% of the measured edge of absorption."]}, "run_times": {"this_property": ["Our DFT code, r²SCAN single point with density of states (28 atoms, 48 k-points, 504-point k-mesh for the density of states): 41 s on 16 vCPUs (AMD EPYC)."]}}